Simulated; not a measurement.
{"reaction": "Ti(OH)2I2 + H2O → Ti(OH)3I + HI", "what": "Protolysis in the gas: the OH of H2O takes the place of I on Ti, and that leaves with its H.", "about": "One reaction of two uncharged molecules in the gas. The first is a precursor for atomic layer or chemical vapour deposition, a fragment of one or the product of its earlier exchanges, and the other a co-reactant, etchant, by-product or radical that it may meet. Such reactions run where doses overlap, and are only analogues of those on a surface. The reaction was listed by rule, so the same pair may react faster in another way, and its molecules may never have been made. Each is taken as a monomer, though some, such as BH3 and many of Al's, dimerise. Formulas show which atoms are joined, and no multiple bonds.", "method": {"program": "PySCF 2.15.1, in Gaussian basis sets with density fitting. Elements beyond Kr have scalar-relativistic core potentials, and lighter ones no relativity.", "search": "The learned potential OrbMol-v2 searched each molecule's shapes, conformers and spins. It sought the path from random guesses with the bonds half made, and by drawing the free molecules together, and followed each saddle down on both sides. Isomers of one complex are taken to interconvert freely.", "structures": "The lowest few forms of each molecule and the lowest path's saddles were relaxed in ωB97X-D3(BJ), in def2-TZVP with def2-SVP on C and H. So were that path's intermediates, and the reactants' complex and the deepest one where the potential binds them by over 34 kJ/mol, in one whole spin. That functional also gave the harmonic vibrations (by finite differences), the dipoles, the Mayer bond orders and the Hirshfeld charges, whose free atoms are spherical, spin-restricted Hartree–Fock ones.", "energies": "Single points on those structures in def2-TZVPD, with no counterpoise correction. ωB97M-V is the main method, and each molecule has the spin that is lowest in it. Open shells are unrestricted, and so is a singlet saddle, pair's complex or molecule with a partly filled d shell, where ωB97X-D3(BJ) finds that lower. Those states were tested for stability only in that functional, from which the others start. The d⁰ molecules of Cr, Ru and Os were tested too, unless a doubt says otherwise, but are taken as open shells only where all four functionals prefer that by 8 kJ/mol or more, since exact exchange favours it. Other singlet molecules are restricted and untested. r²SCAN has no exact exchange, and usually puts barriers too low. Spin–orbit coupling is left out, but for the levels of free O, OH and halogen atoms, which are from separate first-order PBE0 runs in our DFT code.", "CCSD(T)": "On restricted Hartree–Fock orbitals with a frozen core, in def2-TZVPP, plus MP2's change on going to def2-QZVPP. It isn't extrapolated to a complete basis. Transition metals' outer s and p shells, and the d shells of Ga to Br and In to I, are correlated in these valence bases with no counterpoise correction, which overbinds their saddles and complexes (by up to 26 kJ/mol, or 39%, in a few tests in MP2).", "thermal_terms": "Ideal gases at 1 bar, of rigid rotors with unscaled harmonic vibrations, each in one conformer. The entropy of modes under about 100 cm⁻¹ is damped by Grimme's formula. All the methods share these terms.", "rates": "Transition-state theory from the free reactants over each saddle, with Eckart's tunnelling. That is in series with their meeting, as hard spheres 5 Å across, and with the products' parting, by detailed balance with such a meeting (or for a single product, with its falling apart at kT/h). They're forward rates, in the limit of high pressure, with any complex in a steady state. An error of 10 kJ/mol changes one eightfold at 300 °C. The shared entropies' error can be tenfold too, and isn't in the spread."}, "known_errors": ["Against measurements on small molecules, ωB97M-V missed three of our five marks. Its reaction enthalpies are off by 7 kJ/mol on average (8%) in 27 cases with no transition metal, which passed, and by 20 (24%) in 14 with one, which missed. Its 16 rates of abstraction are off threefold on average, which passed. Its 12 other rates are off twentyfold, and their changes between like cases by 106%, which missed. The worst are its only two of transition metals: Ti(NMe2)4 with NH3 is ten million times too slow, for no known reason, and Fe(CO)4 with H2, which changes spin, 20,000 times too fast. Its 20 activation energies are off by 7 kJ/mol (42%), which missed. In that order CCSD(T), which lacks that Ti case, is off by 6%, 16%, elevenfold, eightfold and 21%. Four more cases have no calculated rate. Nearly all the rates are of silanes and germanes, and none is of Mo, W, Ru, Rh or Ir, nor of an exchange between centres, a silylation, an addition to an oxo or a transfer of O.", "In 47 random cases with a rate, most of them small, a separate search from other random starts gave one over ten times higher in 1 (2%), by 300,000 times, and over ten times lower in 2.", "DFT refines only the potential's lowest saddle for a stage, unless that fails. "], "molecules": {"Ti(OH)2I2": {"spin": "singlet", "reacting_bonds": ["Ti–I 2.54 Å, order 1.15"], "dipole_D": 0.66, "symmetry_number": 2}, "H2O": {"spin": "singlet", "reacting_bonds": ["H–O 0.96 Å, order 1.00"], "dipole_D": 2.05, "symmetry_number": 2}, "Ti(OH)3I": {"spin": "singlet", "reacting_bonds": ["Ti–O 1.78 Å, order 1.12"], "dipole_D": 3.49, "symmetry_number": 3}, "HI": {"spin": "singlet", "reacting_bonds": ["H–I 1.61 Å, order 0.99"], "dipole_D": 0.51, "symmetry_number": 1}}, "reaction_enthalpy_at_298_K_kJ_mol": {"ωB97M-V": 0.8, "PW6B95-D3(BJ)": 12.6, "PBE0-D3(BJ)": 14.3, "r²SCAN-D4": 9.3, "CCSD(T)": 14.0, "range": "13.5 kJ/mol, 132% of their mean size", "signs": "too near zero to tell"}, "of_which_zero_point_kJ_mol": -10.0, "reaction_entropy_at_298_K_J_mol_K": 4.8, "ωB97M-V_reaction_free_energy_at_1_bar_kJ_mol": {"100 °C": -1.4, "200 °C": -2.6, "300 °C": -4.0, "400 °C": -5.6}, "paths": [{"whole_spin": "singlet", "tries": 276, "path": "The lowest found. A lower one may exist.", "stages": [{"saddle_between": "the reactants' complex and the products' complex, by descents in DFT", "imaginary_mode_cm-1": "759i", "enthalpy_over_the_free_reactants_at_298_K_kJ_mol": {"ωB97M-V": 15.4, "PW6B95-D3(BJ)": 21.8, "PBE0-D3(BJ)": 11.8, "r²SCAN-D4": 2.7, "CCSD(T)": 22.7, "range": "20.0 kJ/mol, 134% of their mean size", "signs": "agree"}, "of_which_zero_point_kJ_mol": -6.9, "entropy_at_298_K_J_mol_K": -148.1, "parting": ["Ti–I 3.64 Å, order 0.16", "H–O 1.29 Å, order 0.33"], "forming": ["Ti–O 1.91 Å, order 0.74", "H–I 1.83 Å, order 0.64"], "charge_on_the_first_reactants_atoms_e": -0.05, "structure_Å": "Ti 0.00 0.00 0.00; I 1.47 2.64 2.01; I -0.77 -2.17 -1.07; O 0.83 1.06 -1.13; H 1.13 1.97 -0.96; O -1.34 0.79 0.82; H -1.30 1.65 1.27; O 1.29 -0.37 1.36; H 1.52 0.83 1.78; H 1.14 -0.97 2.10"}], "lowest_complexes_found": [{"what": "the reactants' complex", "enthalpy_over_the_free_reactants_at_298_K_kJ_mol": {"ωB97M-V": -46.2, "PW6B95-D3(BJ)": -40.5, "PBE0-D3(BJ)": -41.3, "r²SCAN-D4": -42.4, "range": "5.7 kJ/mol, 13% of their mean size", "signs": "agree"}, "entropy_at_298_K_J_mol_K": -141.9, "parting": ["Ti–I 2.63 Å, order 0.96", "H–O 0.97 Å, order 0.94"], "forming": ["Ti–O 2.24 Å, order 0.38", "H–I 2.75 Å, order 0.04"], "charge_on_the_first_reactants_atoms_e": -0.17}]}], "rates": {"°C": [100, 200, 300, 400], "log10_rate_constant_cm3_per_molecule_and_s": {"ωB97M-V": [-16.2, -15.6, -15.3, -15.0], "PW6B95-D3(BJ)": [-17.1, -16.4, -15.8, -15.5], "PBE0-D3(BJ)": [-15.8, -15.3, -15.0, -14.7], "r²SCAN-D4": [-14.6, -14.4, -14.2, -14.0], "CCSD(T)": [-17.2, -16.5, -15.9, -15.5], "range": [2.6, 2.1, 1.7, 1.5]}, "ωB97M-V_log10_chance_per_collision": [-6.9, -6.4, -6.1, -5.8], "ωB97M-V_limited_at_300_°C_by": "a saddle", "ωB97M-V_tunnelling_factor_at_the_highest_saddle": [1.5, 1.3, 1.2, 1.1]}, "run_times": ["search over shapes, conformers and spins, with the learned potential OrbMol-v2, 4 runs (2 to 8 atoms): 7 to 30 s each on 4 vCPUs (AMD EPYC, Intel Xeon).", "ωB97X-D3(BJ) relaxations and vibrations, and single points in four functionals, in PySCF, 2 runs (7 to 8 atoms): 290 to 453 s each on 8 vCPUs (AMD EPYC).", "ωB97X-D3(BJ) relaxations and vibrations, and single points in four functionals, in PySCF, 2 runs (2 to 3 atoms): 11 to 18 s each on 4 vCPUs (AMD EPYC).", "search for a reaction's path, with the learned potential OrbMol-v2, 2 runs (10 atoms): 225 to 464 s each on 16 vCPUs (AMD EPYC).", "ωB97X-D3(BJ) saddle search and vibrations, and single points in four functionals, in PySCF (10 atoms): 1,793 s on 8 vCPUs (AMD EPYC).", "ωB97X-D3(BJ) relaxation of a complex, its vibrations, and single points in four functionals, in PySCF (10 atoms): 757 s on 8 vCPUs (AMD EPYC).", "CCSD(T) in a triple-zeta basis, and MP2 in that and a quadruple-zeta one, in PySCF, 3 runs (7 to 10 atoms): 867 to 4,250 s each on 16 vCPUs (AMD EPYC, Intel Xeon).", "CCSD(T) in a triple-zeta basis, and MP2 in that and a quadruple-zeta one, in PySCF, 2 runs (2 to 3 atoms): 5 s each on 4 vCPUs (AMD EPYC)."]}